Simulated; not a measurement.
{"formula": "Ba6Cu2Sn7", "space_group": "C2/m", "property": "plasma frequency and Fermi velocity", "method": {"name": "r²SCAN", "program": "The DFT code and BoltzTraP2 26.3.1", "known_error": "In our tests on 28 metals, its plasma frequencies missed the measured ones by 13% in the median and were mostly too high, most of all in the magnets Fe and FeSn, at 1.7 and 2.6 times the measured."}, "notes": ["BoltzTraP2 interpolated the bands from 2242 irreducible k-points. The sums over the Fermi surface are at 300 K, without spin–orbit coupling. The plasma frequency is Drude's, unscreened. All electrons are taken to have one mean free path λ, which isn't calculated. Correlations that make electrons heavier are left out."], "structure": {"cell": {"a": 15.13, "b": 5.024, "c": 13.272, "beta": 90.72}, "sites": [["Ba", "4i", 0.1915, 0, 0.8014], ["Ba", "4i", 0.3592, 0, 0.4984], ["Ba", "4i", 0.4705, 0, 0.8023], ["Cu", "4i", 0.1647, 0, 0.0969], ["Sn", "2a", 0, 0, 0], ["Sn", "4i", 0.0062, 0, 0.6106], ["Sn", "4i", 0.1733, 0, 0.3077], ["Sn", "4i", 0.3342, 0, 0.014]], "relaxed_in": "r²SCAN", "starting_structure": "a guess, made by putting other elements into another crystal's structure, and relaxing or resizing it with learned potentials"}, "values": {"plasma_frequency_eV": 2.44, "rms_fermi_velocity_1e5_m_per_s": 3.44, "resistivity_times_mean_free_path_1e-16_ohm_m2": 35.6, "lowest_plasma_frequency_eV": 1.01, "highest_plasma_frequency_eV": 2.93, "resistivity_times_mean_free_path_along_best_axis_1e-16_ohm_m2": 23.8, "resistivity_times_mean_free_path_along_worst_axis_1e-16_ohm_m2": 103}, "ground_state": {"method": "r²SCAN", "program": "dft", "energy_above_hull_meV_per_atom": 91, "magnetic_order": "none"}, "notes_on_the_results": {"notes": ["The plasma frequency is 2.93 eV at 3° from a, 2.87 along b and 1.01 at 3° from the normal to the ab plane, with a root mean square of 2.44. On their own k-mesh, these sums have 0.64 states per eV and atom at the Fermi level.", "The resistivity times λ is 23.8 × 10⁻¹⁶ Ω m² along b, 30.8 at 8° from a and 103 at 8° from the normal to the ab plane, with a harmonic mean of 35.6."]}, "run_times": {"this_property": ["r²SCAN single point with band energies, 10 runs (15 atoms, 96 k-points): from 26 s (bands at 50 k-points) to 1.8 min (bands at 1,121 k-points) on 16 vCPUs, summing to 9.8 min.", "BoltzTraP2, band interpolation and Boltzmann transport, 5 runs (15 atoms, 7 bands): from 4 s (124 irreducible k-points) to 36 s (2,242 irreducible k-points) on 4 vCPUs (AMD EPYC), summing to 56 s.", "Together these used 2.7 vCPU-hours."]}}